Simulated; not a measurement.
{"solid": "V2P", "about": "A crystal that was calculated as a possible film or rival in conductors' atomic layer deposition. It may be unstable, or no solid at these temperatures. It was relaxed from a database's structure, with no shaking. No other forms were searched, so this needn't be the lowest or the usual one.", "method": "Plane-wave PAW DFT, with no Hubbard U or spin–orbit coupling. rev-vdW-DF2 made the structures, and the other functionals are single points on those. Each energy had a search for lower electronic states, and is extrapolated to no smearing. optB88-vdW is close kin to rev-vdW-DF2, so their agreement shows little, and RPBE has no dispersion, which leaves layered and molecular crystals strained or unbound. Every functional's thermal terms come from rev-vdW-DF2's harmonic phonons (by phonopy), at a fixed volume, with no electronic, magnetic or configurational entropy. Melting, sublimation and other changes of phase are ignored.", "lab_check": "This sort of solid hasn't been checked against measurements here.", "formation_in_eV_an_atom": {"from": "solid V and black phosphorus", "static_energy": {"rev-vdW-DF2": -0.802, "r²SCAN+rVV10": -0.891, "optB88-vdW": -0.758, "RPBE": -0.787}, "agreement_on_that": "The methods agree on the sign, and range over 0.13 eV an atom, or 16% of their mean.", "enthalpy_at_298_K": {"rev-vdW-DF2": -0.798, "r²SCAN+rVV10": -0.886, "optB88-vdW": -0.753, "RPBE": -0.782}, "free_energy_at_200_°C": {"rev-vdW-DF2": -0.767, "r²SCAN+rVV10": -0.855, "optB88-vdW": -0.722, "RPBE": -0.751}, "free_energy_at_300_°C": {"rev-vdW-DF2": -0.76, "r²SCAN+rVV10": -0.848, "optB88-vdW": -0.715, "RPBE": -0.744}, "free_energy_at_400_°C": {"rev-vdW-DF2": -0.753, "r²SCAN+rVV10": -0.841, "optB88-vdW": -0.708, "RPBE": -0.737}}, "in_rev-vdW-DF2": {"space_group": "Pnma (62)", "volume_in_Å³_an_atom": 12.58, "shortest_distances_in_Å": {"P–P": 3.255, "P–V": 2.323, "V–V": 2.52}, "structure": {"cell": {"a_Å": 6.156, "b_Å": 3.255, "c_Å": 7.535, "alpha": 90.0, "beta": 90.0, "gamma": 90.0}, "fractional_positions": "V 0.0419 0.7500 0.3331; V 0.9581 0.2500 0.6669; V 0.5419 0.7500 0.1669; V 0.4581 0.2500 0.8331; V 0.3612 0.2500 0.4413; V 0.6388 0.7500 0.5587; V 0.8612 0.2500 0.0587; V 0.1388 0.7500 0.9413; P 0.7491 0.2500 0.3580; P 0.2509 0.7500 0.6420; P 0.2491 0.2500 0.1420; P 0.7509 0.7500 0.8580"}, "phonons": {"atoms_in_the_supercell": 48, "highest_in_cm⁻¹_with_no_LO–TO_splitting": 497, "zero_point_energy_in_eV_an_atom": 0.051, "entropy_at_298_K_in_J/K_a_mole_of_formula_units": 67.1}}, "run_times": ["rev-vdW-DF2 relaxation of a crystal (12 atoms): 14 s on 16 vCPUs (AMD EPYC).", "rev-vdW-DF2 single point, with a search for lower electronic states (12 atoms): 31 s on 16 vCPUs (AMD EPYC).", "r²SCAN+rVV10 single point, with a search for lower electronic states (12 atoms): 231 s on 16 vCPUs (Intel Xeon).", "optB88-vdW single point, with a search for lower electronic states (12 atoms): 37 s on 16 vCPUs (AMD EPYC).", "RPBE single point, with a search for lower electronic states (12 atoms): 41 s on 16 vCPUs (AMD EPYC).", "rev-vdW-DF2 forces for phonopy's finite displacements, in the DFT code (48 atoms): 402 s on 16 vCPUs (Intel Xeon)."]}